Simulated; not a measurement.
{"material": "I4/mmm Cs₂HgO₂(001) on I4/mmm SnF₄(001)", "family": "junctions of semiconductors and insulators", "design": {"substrate": "SnF4", "film": "Cs2HgO2", "fit": 1}, "method": "One abrupt interface between two stoichiometric slabs in vacuum, at 0 K, with the film strained to the substrate. Indices are on the axes of each space group's standard setting. Each crystal was relaxed beforehand in r²SCAN+rVV10 in VASP. The learned potential PET-MAD ranked its faces and endings, and with D3 chose the arrangement, and but for magnetic metals and some other magnets set the film's thinning and inner displacements and each slab's far face, which DFT holds as they are. r²SCAN+rVV10 in our DFT code (PAW, 480 eV, dipole correction) relaxed up to 6 Å on each side of the interface, and the same atoms of each slab alone, for up to three pairs of endings. The values are those of the pair with the highest work of separation less the cost of its two cuts, which is the potential's less what the bare slabs gain in DFT. Band edges are those of the unstrained bulk crystals in HSE06, plus any spin–orbit shift from r²SCAN in VASP, lined up by the atoms' potentials in each slab's middle, and followed to the interface along any field there.", "check_against_measurements": {"summary": "The valence offsets were compared with published measurements on 103 pairs, whatever face was measured, and the conduction offsets on 40, many of them derived from measured gaps. They were 0.91 and 0.93 eV off (root mean square). Half of the valence offsets were within 0.38 eV, but 19 missed by over 1 eV, and the worst by 3.9 eV. Sorted afterwards, those with a face that is said to be made neutral by a partly filled plane, or with a warning of a field, did no better than predicting no change, and those with a gap of over 6 eV were about 1.2 eV off. The work and the dipole are unchecked. About a fifth of the library was added after this comparison: most of its magnets, ordered alloys and semimetals, every crystal of over 24 atoms, and those with Pr, Nd or a noble gas.", "properties": {"valence offset": {"bar": "missed, with a mean error in a change of 0.92 eV, against a bar of 0.35 and 1.76 for predicting no change", "least_change_taken_as_resolved": "0.95 eV"}, "conduction offset": {"bar": "missed, with a mean error in a change of 0.70 eV, against a bar of 0.35 and 1.42 for predicting no change", "least_change_taken_as_resolved": "0.95 eV"}}}, "known_limit": "Our DFT code often warns that a k-mesh, which is shifted off Γ, lacks the crystal's symmetry. For 107 bulk crystals with that warning, the HSE06 gaps were within 0.1 eV of VASP's. Its effect on the slabs is untested.", "warnings": ["Nothing tests how far the two crystals would react in time, or whether this interface could be grown. Other faces, endings or oxygen contents can give very different values."], "caution": "Some of these results are doubtful; see the notes after them.", "substrate": {"formula": "SnF4", "space_group": "I4/mmm", "lattice_lengths_A": [4.065, 4.065, 7.606], "face": "(001)", "cells_in_the_ending": 1, "outer_planes_before_relaxing": "F, SnF₂ at 1.9 Å", "on_the_relaxed_bare_face": "each element's outermost atom lies at a depth of 0.0 Å for F and 1.9 Å for Sn", "hse06_gap_eV": 5.54, "r2scan_rvv10_gap_without_spin_orbit_coupling_eV": 4.07, "spin_orbit_coupling_included": true, "bare_ionisation_energy_eV": 12.5, "bare_electron_affinity_eV": 6.96}, "film": {"formula": "Cs2HgO2", "space_group": "I4/mmm", "lattice_lengths_A": [4.358, 4.358, 14.579], "face": "(001)", "cells_in_the_ending": 1, "outer_planes_before_relaxing": "Cs, O at 0.4 Å, Hg at 2.4 Å", "on_the_relaxed_bare_face": "each element's outermost atom lies at a depth of 0.0 Å for Cs, 0.4 Å for O and 2.3 Å for Hg", "note": "The lattice lengths are the unstrained crystal's, and the bare levels the strained film's.", "hse06_gap_eV": 3.41, "r2scan_rvv10_gap_without_spin_orbit_coupling_eV": 2.44, "spin_orbit_coupling_included": true, "bare_ionisation_energy_eV": 3.79, "bare_electron_affinity_eV": 0.38}, "fit": "4 cells of Cs₂HgO₂(001) on 5 of SnF₄(001), with [100] along [120], in 82.6 Å² and 185 atoms; the film is strained by +4.3% and +4.3% in the plane and −2.4% along its normal", "values": {"valence_offset_eV": 4.78, "conduction_offset_eV": 2.65, "work_of_separation_J_per_m2": 0.38, "shortest_distance_across_A": 2.9, "interface_dipole_eV": -3.93, "alignment": "staggered (type II), with the lower conduction edge in SnF₄ and the higher valence edge in Cs₂HgO₂"}, "standard_errors": {"valence_offset_eV": 0.2, "conduction_offset_eV": 0.2, "interface_dipole_eV": 0.2}, "definitions": {"valence_offset_eV": "The film's valence edge less the substrate's.", "conduction_offset_eV": "The film's conduction edge less the substrate's.", "work_of_separation_J_per_m2": "The energy to part the interface into two relaxed slabs, with the film still strained.", "shortest_distance_across_A": "The shortest distance between an atom of the substrate and one of the film.", "interface_dipole_eV": "How far joining raises the film's levels against the substrate's, from where a common vacuum level puts them.", "standard_errors": "Rough allowances for tied endings, a field in a slab, charge in r²SCAN's bands or a semimetal's gap on the k-mesh. They aren't statistical, and leave out the method's own error."}, "search": ["the learned potential PET-MAD, with D3's dispersion, relaxed 32 placings, and has a work of separation of 0.64 J/m² for this one", "SnF₄ ends, before relaxing and in one cell of its face, in F, SnF₂ at 1.9 Å", "Cs₂HgO₂ ends, before relaxing and in one cell of its face, in Cs, O at 0.4 Å, Hg at 2.4 Å"], "other_endings": [], "bonding": "shortest distance across 2.90 Å (Cs–F, the film's atom first); contacts within 1.17 times their covalent radii and 0.7 Å of both atoms' shortest: Cs–F 8.5 per nm² at 2.90–3.36 Å", "structure": {"cell_A": [[4.065, 8.129, 0.0], [-8.129, 4.065, 0.0], [0.0, 0.0, 56.0]], "symbols": "F Sn F F F F Sn F F F F Sn F F F F Sn F F F F Sn F F F F Sn F F F F Sn F F F F Sn F F F F Sn F F F F Sn F F F F Sn F F F F Sn F F F F Sn F F F F Sn F F F F Sn F F F F Sn F F F F Sn F F F F Sn F F F F Sn F F F F Sn F F F F Sn F F F F Sn F F F F Sn F F F F Sn F F F F Sn F F F Cs O Hg O Cs Cs O Hg O Cs Cs O Hg O Cs Cs O Hg O Cs Cs O Hg O Cs Cs O Hg O Cs Cs O Hg O Cs Cs O Hg O Cs Cs O Hg O Cs Cs O Hg O Cs Cs O Hg O Cs Cs O Hg O Cs", "substrate_atoms": 125, "positions_from_the_learned_potential_A": [[-4.08, 4.07, 7.58], [-4.07, 4.06, 9.46], [-4.07, 6.09, 9.45], [-2.04, 4.06, 9.45], [-0.0, 8.13, 11.35], [-2.03, 6.1, 11.48], [-2.03, 6.1, 13.37], [-2.03, 4.06, 13.37], [-4.06, 6.1, 13.37], [-2.03, 6.1, 15.27], [-4.06, 4.06, 15.28], [-4.06, 4.06, 17.18], [-4.06, 6.1, 17.18], [-2.03, 4.06, 17.18], [-0.0, 8.13, 19.08], [-2.03, 6.1, 19.08], [-2.03, 6.1, 20.98], [-2.03, 4.06, 20.98], [-4.06, 6.1, 20.98], [-2.03, 6.11, 22.9], [-4.06, 4.05, 22.91], [-4.06, 4.07, 24.78], [-4.07, 6.11, 24.87], [-2.02, 4.07, 24.95], [-0.0, 8.1, 26.66], [-4.08, 8.13, 7.58], [-4.07, 8.13, 9.46], [-4.07, 10.16, 9.45], [-2.04, 8.13, 9.45], [-4.07, 4.07, 11.35], [-2.03, 10.16, 11.48], [-2.03, 10.16, 13.37], [-2.03, 8.13, 13.37], [-4.06, 10.16, 13.37], [-2.03, 10.16, 15.27], [-4.06, 8.13, 15.28], [-4.06, 8.13, 17.18], [-4.06, 10.16, 17.18], [-2.03, 8.13, 17.18], [-4.06, 4.06, 19.08], [-2.03, 10.16, 19.08], [-2.03, 10.16, 20.98], [-2.03, 8.13, 20.98], [-4.06, 10.16, 20.98], [-2.03, 10.16, 22.91], [-4.04, 8.16, 22.87], [-4.07, 8.14, 24.74], [-4.07, 10.17, 24.95], [-2.04, 8.13, 24.93], [-4.05, 4.14, 26.69], [4.05, 8.13, 7.58], [4.06, 8.13, 9.46], [-0.0, 2.03, 9.45], [-6.1, 4.06, 9.45], [-4.07, 8.13, 11.35], [-6.1, 6.1, 11.48], [-6.1, 6.1, 13.37], [-6.1, 4.06, 13.37], [-0.0, 2.03, 13.37], [-6.1, 6.1, 15.27], [-8.13, 4.06, 15.28], [0.0, 0.0, 17.18], [-0.0, 2.03, 17.18], [-6.1, 4.06, 17.18], [-4.06, 8.13, 19.08], [-6.1, 6.1, 19.08], [-6.1, 6.1, 20.98], [-6.1, 4.06, 20.98], [-0.0, 2.03, 20.98], [-6.1, 6.1, 22.9], [-4.07, 12.18, 22.88], [0.0, 0.01, 24.75], [0.01, 2.03, 24.89], [-6.09, 4.07, 24.92], [-4.15, 8.12, 26.66], [-0.01, 4.07, 7.58], [-0.0, 4.06, 9.46], [-0.0, 6.09, 9.45], [2.03, 4.06, 9.45], [-0.0, 0.0, 11.35], [2.03, 6.1, 11.48], [2.03, 6.1, 13.37], [2.03, 4.06, 13.37], [-0.0, 6.1, 13.37], [2.03, 6.1, 15.27], [0.0, 4.06, 15.28], [-0.0, 4.06, 17.18], [-0.0, 6.1, 17.18], [2.03, 4.06, 17.18], [4.06, 8.13, 19.08], [2.03, 6.1, 19.08], [2.03, 6.1, 20.98], [2.03, 4.06, 20.98], [-0.0, 6.1, 20.98], [2.02, 6.1, 22.91], [-0.03, 4.06, 22.86], [0.0, 4.07, 24.73], [-0.0, 6.09, 24.89], [-6.1, 8.12, 24.84], [-8.11, 4.1, 26.67], [-0.01, 8.13, 7.58], [-0.0, 8.13, 9.46], [-0.0, 10.16, 9.45], [2.03, 8.13, 9.45], [-0.0, 4.07, 11.35], [-2.03, 2.03, 11.48], [-2.03, 2.03, 13.37], [2.03, 8.13, 13.37], [-4.06, 2.03, 13.37], [-2.03, 2.03, 15.27], [0.0, 8.13, 15.28], [-0.0, 8.13, 17.18], [-4.06, 2.03, 17.18], [2.03, 8.13, 17.18], [-0.0, 4.06, 19.08], [-2.03, 2.03, 19.08], [-2.03, 2.03, 20.98], [2.03, 8.13, 20.98], [-4.06, 2.03, 20.98], [-2.04, 2.03, 22.91], [-0.01, 8.14, 22.88], [0.0, 8.13, 24.75], [-4.07, 2.04, 24.95], [2.04, 8.12, 24.9], [0.05, 4.05, 26.65], [-6.31, 6.77, 48.42], [-3.25, 7.79, 47.99], [-1.23, 1.69, 46.03], [-1.23, 1.69, 44.07], [-6.31, 6.77, 43.74], [-1.23, 1.69, 41.24], [-6.31, 6.77, 40.92], [-6.31, 6.77, 38.93], [-6.31, 6.77, 36.95], [-3.26, 7.78, 36.63], [-6.31, 6.77, 34.13], [-3.32, 7.78, 33.88], [-1.19, 1.86, 31.89], [-1.16, 2.16, 29.98], [-6.55, 6.03, 28.81], [-4.28, 10.84, 48.42], [-5.29, 3.73, 47.99], [0.81, 5.76, 46.03], [0.81, 5.75, 44.07], [-4.28, 10.83, 43.74], [0.81, 5.75, 41.24], [-4.28, 10.83, 40.92], [-4.28, 10.83, 38.93], [-4.27, 10.83, 36.95], [-5.29, 3.72, 36.63], [-4.28, 10.83, 34.13], [-5.2, 3.77, 33.87], [0.86, 5.88, 31.92], [0.92, 6.09, 30.0], [-4.34, 10.18, 29.09], [-2.24, 4.74, 48.42], [0.81, 5.76, 47.99], [-5.29, 3.72, 46.03], [-5.29, 3.72, 44.07], [-2.25, 4.74, 43.74], [-5.29, 3.72, 41.24], [-2.24, 4.73, 40.92], [-2.24, 4.73, 38.93], [-2.24, 4.73, 36.95], [0.8, 5.75, 36.63], [-2.24, 4.74, 34.13], [0.83, 5.75, 33.88], [-5.52, 3.64, 31.93], [-5.91, 3.45, 30.05], [-1.74, 5.01, 29.02], [-0.21, 8.81, 48.42], [-1.22, 1.7, 47.99], [-3.26, 7.79, 46.03], [-3.26, 7.78, 44.07], [-0.21, 8.8, 43.74], [-3.26, 7.78, 41.24], [-0.21, 8.8, 40.92], [-0.21, 8.8, 38.93], [-0.21, 8.8, 36.95], [-1.23, 1.69, 36.63], [-0.21, 8.8, 34.13], [-1.26, 1.63, 33.85], [-3.13, 7.71, 31.92], [-2.89, 7.65, 30.01], [-0.03, 9.03, 29.45]], "relaxed_positions_A": [[-4.08, 4.07, 7.58], [-4.07, 4.06, 9.46], [-4.07, 6.09, 9.45], [-2.04, 4.06, 9.45], [-0.0, 8.13, 11.35], [-2.03, 6.1, 11.48], [-2.03, 6.1, 13.37], [-2.03, 4.06, 13.37], [-4.06, 6.1, 13.37], [-2.03, 6.1, 15.27], [-4.06, 4.06, 15.28], [-4.06, 4.06, 17.18], [-4.06, 6.1, 17.18], [-2.03, 4.06, 17.18], [0.0, 8.13, 19.08], [-2.03, 6.1, 19.08], [-2.03, 6.1, 20.98], [-2.03, 4.06, 20.98], [-4.06, 6.1, 20.98], [-2.03, 6.1, 22.89], [-4.05, 4.05, 22.9], [-4.06, 4.05, 24.8], [-4.06, 6.09, 24.88], [-2.03, 4.06, 24.92], [-0.01, 8.06, 26.67], [-4.08, 8.13, 7.58], [-4.07, 8.13, 9.46], [-4.07, 10.16, 9.45], [-2.04, 8.13, 9.45], [-4.07, 4.07, 11.35], [-2.03, 10.16, 11.48], [-2.03, 10.16, 13.37], [-2.03, 8.13, 13.37], [-4.06, 10.16, 13.37], [-2.03, 10.16, 15.27], [-4.06, 8.13, 15.28], [-4.06, 8.13, 17.18], [-4.06, 10.16, 17.18], [-2.03, 8.13, 17.18], [-4.06, 4.06, 19.08], [-2.03, 10.16, 19.08], [-2.03, 10.16, 20.98], [-2.03, 8.13, 20.98], [-4.06, 10.16, 20.98], [-2.03, 10.16, 22.89], [-4.05, 8.14, 22.88], [-4.07, 8.12, 24.77], [-4.07, 10.16, 24.93], [-2.04, 8.13, 24.9], [-4.06, 4.11, 26.72], [4.05, 8.13, 7.58], [4.06, 8.13, 9.46], [-0.0, 2.03, 9.45], [-6.1, 4.06, 9.45], [-4.07, 8.13, 11.35], [-6.1, 6.1, 11.48], [-6.1, 6.1, 13.37], [-6.1, 4.06, 13.37], [0.0, 2.03, 13.37], [-6.1, 6.1, 15.27], [-8.13, 4.06, 15.28], [0.0, 0.0, 17.18], [0.0, 2.03, 17.18], [-6.1, 4.06, 17.18], [-4.06, 8.13, 19.08], [-6.1, 6.1, 19.08], [-6.1, 6.1, 20.98], [-6.1, 4.06, 20.98], [0.0, 2.03, 20.98], [-6.1, 6.1, 22.89], [-4.06, 12.18, 22.87], [0.0, -0.01, 24.77], [0.01, 2.03, 24.87], [-6.1, 4.06, 24.9], [-4.13, 8.1, 26.69], [-0.01, 4.07, 7.58], [-0.0, 4.06, 9.46], [-0.0, 6.09, 9.45], [2.03, 4.06, 9.45], [-0.0, 0.0, 11.35], [2.03, 6.1, 11.48], [2.03, 6.1, 13.37], [2.03, 4.06, 13.37], [0.0, 6.1, 13.37], [2.03, 6.1, 15.27], [0.0, 4.06, 15.28], [0.0, 4.06, 17.18], [0.0, 6.1, 17.18], [2.03, 4.06, 17.18], [4.06, 8.13, 19.08], [2.03, 6.1, 19.08], [2.03, 6.1, 20.98], [2.03, 4.06, 20.98], [0.0, 6.1, 20.98], [2.03, 6.1, 22.89], [-0.02, 4.06, 22.85], [0.0, 4.06, 24.75], [-0.01, 6.08, 24.86], [-6.1, 8.12, 24.84], [-8.1, 4.1, 26.69], [-0.01, 8.13, 7.58], [-0.0, 8.13, 9.46], [-0.0, 10.16, 9.45], [2.03, 8.13, 9.45], [-0.0, 4.07, 11.35], [-2.03, 2.03, 11.48], [-2.03, 2.03, 13.37], [2.03, 8.13, 13.37], [-4.06, 2.03, 13.37], [-2.03, 2.03, 15.27], [0.0, 8.13, 15.28], [0.0, 8.13, 17.18], [-4.06, 2.03, 17.18], [2.03, 8.13, 17.18], [0.0, 4.06, 19.08], [-2.03, 2.03, 19.08], [-2.03, 2.03, 20.98], [2.03, 8.13, 20.98], [-4.06, 2.03, 20.98], [-2.03, 2.03, 22.89], [-0.0, 8.14, 22.86], [-0.0, 8.12, 24.76], [-4.06, 2.02, 24.94], [2.03, 8.12, 24.89], [0.05, 4.03, 26.67], [-6.3, 6.79, 48.38], [-3.25, 7.81, 47.96], [-1.22, 1.71, 45.99], [-1.22, 1.71, 44.03], [-6.3, 6.79, 43.7], [-1.22, 1.71, 41.2], [-6.3, 6.79, 40.88], [-6.3, 6.79, 38.9], [-6.3, 6.79, 36.91], [-3.26, 7.8, 36.59], [-6.3, 6.79, 34.09], [-3.26, 7.8, 33.81], [-1.2, 1.88, 31.83], [-1.21, 2.2, 29.92], [-6.6, 6.06, 28.76], [-4.27, 10.86, 48.38], [-5.28, 3.75, 47.96], [0.81, 5.78, 45.99], [0.81, 5.77, 44.03], [-4.27, 10.85, 43.7], [0.81, 5.77, 41.2], [-4.27, 10.85, 40.88], [-4.27, 10.85, 38.9], [-4.27, 10.85, 36.91], [-5.29, 3.74, 36.59], [-4.27, 10.85, 34.09], [-5.22, 3.75, 33.8], [0.85, 5.89, 31.85], [0.91, 6.11, 29.93], [-4.32, 10.2, 29.04], [-2.24, 4.76, 48.38], [0.82, 5.78, 47.96], [-5.28, 3.74, 45.99], [-5.28, 3.74, 44.03], [-2.24, 4.76, 43.7], [-5.29, 3.74, 41.2], [-2.24, 4.75, 40.88], [-2.24, 4.75, 38.9], [-2.24, 4.75, 36.91], [0.81, 5.77, 36.59], [-2.24, 4.76, 34.09], [0.79, 5.72, 33.81], [-5.52, 3.64, 31.86], [-5.87, 3.49, 29.96], [-1.76, 5.06, 28.97], [-0.21, 8.83, 48.38], [-1.22, 1.72, 47.96], [-3.25, 7.81, 45.99], [-3.25, 7.8, 44.03], [-0.21, 8.82, 43.7], [-3.25, 7.8, 41.2], [-0.21, 8.82, 40.88], [-0.21, 8.82, 38.9], [-0.2, 8.82, 36.91], [-1.22, 1.71, 36.59], [-0.2, 8.82, 34.09], [-1.2, 1.62, 33.78], [-3.11, 7.74, 31.85], [-2.92, 7.68, 29.92], [-0.05, 9.07, 29.39]], "largest_force_eV_per_A": 0.021}, "notes_on_the_results": {"warnings": ["In r²SCAN's narrower gaps the two crystals' bands overlap, so charge that passes between them may make the offsets too small."]}, "run_times": ["structure search with the learned potential PET-MAD and D3 (185 atoms): 522 s on 16 vCPUs (Intel Xeon).", "r²SCAN+rVV10 potentials and edges of a bulk crystal in our DFT code, 2 runs (5 atoms): 5 to 7 s each on 16 vCPUs (AMD EPYC).", "HSE06 band edges of a bulk crystal in our DFT code, 2 runs (5 atoms): 6 to 11 s each on 16 vCPUs (AMD EPYC).", "r²SCAN+rVV10 relaxation of a slab in our DFT code, 3 runs (60 to 185 atoms): 50 to 501 s each on 16 vCPUs (AMD EPYC, Intel Xeon).", "r²SCAN+rVV10 single point of a slab in our DFT code (185 atoms): 278 s on 60 vCPUs (Intel Xeon).", "r²SCAN+rVV10 single point of a slab in our DFT code, 2 runs (60 to 125 atoms): 60 to 125 s each on 16 vCPUs (AMD EPYC)."]}